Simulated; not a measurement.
{"property": "how strain changes a point defect's energies", "host": "silicon", "formula": "Si", "defect": "an interstitial Li", "symbol": "Li_i", "method": "Plane-wave PAW DFT, in a supercell of 256 sites with one k-point away from Γ, Gaussian smearing of 0.01 eV and no symmetry, at 0 K and without vibrations, dispersion or spin–orbit coupling. Each charge starts from its own lowest site, structure and spin, which a search of many sites, rebonded shapes and random moves had found in r²SCAN and HSE06, without strain and with an older build. HSE06 relaxed the atoms to 0.005 eV/Å without strain, and to 0.01 at each strain of the series. DD-r²SCAN and r²SCAN each moved the atoms again, without strain. Each method has its own lattice and elastic constants, and its cutoff's middle is 390 eV in HSE06, 450 eV in DD-r²SCAN and 450 eV in r²SCAN. DD-r²SCAN is a dielectric-dependent global hybrid on r²SCAN, whose 8.5% of exact exchange is the inverse of r²SCAN's optical permittivity. G₀W₀ gives only the slope of the host's gap, on r²SCAN's orbitals and lattice and among 6×6×6 k-points, and warned that its gap or screening isn't converged. Each relaxed cell was searched for lower electronic states. A strained one starts from the unstrained structure and magnetic order, so another form may come lower under strain. Dipoles come from the stress less the perfect supercell's, averaged over the defect's own symmetry. Charged formation energies have Kumagai and Oba's correction, with r²SCAN's static permittivity and its slope in the strain. Their dipoles take the band edge's own slope, in place of the program's estimated offset.", "known_error": "Against measurements, and as a share of their mean size, HSE06 missed the volumes of 12 dopants in Si, Ge, GaAs and diamond by 20% on average, the pressure shifts of 16 levels in Si, Ge, GaAs and InP by 19%, and the traceless dipoles of 6 defects in Si and diamond by 26%, with every clear sign right. Most of those levels' shifts are largely the band's own. No other host was checked, and so no oxide or nitride.", "definitions": "Strain and stress are positive in tension. The conventional cell's a lies along x and its b in the plane of x and y, and tensors are listed as xx, yy, zz, yz, xz and xy. The elastic dipole is minus the formation energy's slope in the strain, with the atoms' chemical potentials fixed. The relaxation volume is that energy's slope in the pressure, where 1 Å³ is 6.24 meV/GPa. It's the crystal's change of volume at a fixed number of sites. An atom's listed neighbours are only its nearest, and may leave out bonds that are over about a tenth longer. A charged defect's values depend on where its electrons go, and have the Fermi level tied to the valence band's top unless they name the conduction band. Where a strain splits either edge, dipoles and slopes take its mean, while the series takes the highest valence state and the lowest conduction one. Under biaxial strain the crystal is a film on the named plane with a free face, and under uniaxial stress a bar along the named direction with free sides, both by linear elasticity.", "notes": [], "host_crystal": {"space_group": "Fd-3m", "a_b_c_Å": {"HSE06": [5.439, 5.439, 5.439], "DD-r²SCAN": [5.438, 5.438, 5.438], "r²SCAN": [5.444, 5.444, 5.444]}, "volume_per_atom_Å3": {"HSE06": 20.11, "DD-r²SCAN": 20.1, "r²SCAN": 20.17}, "bulk_modulus_GPa": {"HSE06": 98, "DD-r²SCAN": 99, "r²SCAN": 97}, "elastic_constants_in_HSE06_GPa": {"C11": 169, "C12": 63, "C44": 81}, "band_gap_eV": {"HSE06": 1.14, "DD-r²SCAN": 1.13, "r²SCAN": 0.77}, "gap_under_pressure_meV_per_GPa": {"HSE06": -17.8, "DD-r²SCAN": -17.0, "r²SCAN": -17.7, "G₀W₀": -15.4}, "dipole_to_add_per_unit_charge_for_the_conduction_band_in_HSE06_eV": [-1.7, -1.7, -1.7, 0.0, 0.0, 0.0]}, "states": [{"charge": 1, "net_spin_μB": 0, "structure_in_HSE06": {"point_group_within_0.04_Å": "-43m", "in_words": "One Li lies between the sites, with 4 Si at 2.44 Å and 6 Si at 2.74 Å.", "nearest_atoms_Å": ["Li 0.00 0.00 0.00", "Si 1.41 -1.41 -1.41", "Si -1.41 -1.41 1.41", "Si -1.41 1.41 -1.41", "Si 1.41 1.41 1.41", "Si 2.74 0.00 0.00", "Si 0.00 0.00 2.74", "Si 0.00 -2.74 0.00", "Si 0.00 2.74 0.00", "Si 0.00 0.00 -2.74", "Si -2.74 0.00 0.00"]}, "Bader_charges_and_volumes_in_HSE06": "Li +0.85 e and 3.0 Å³", "elastic_dipole_eV": {"HSE06": [3.8, 3.8, 3.8, 0.0, 0.0, 0.0], "DD-r²SCAN": [3.9, 3.9, 3.9, 0.0, 0.0, 0.0], "r²SCAN": [3.9, 3.9, 3.9, 0.0, 0.0, 0.0]}, "relaxation_volume_Å3": {"HSE06": 6.2, "DD-r²SCAN": 6.3, "r²SCAN": 6.4}, "relaxation_volume_with_the_Fermi_level_at_the_conduction_band_Å3": {"HSE06": 3.3, "DD-r²SCAN": 3.6, "r²SCAN": 3.6}, "slopes_of_the_formation_energy": {"meV_per_%_of_biaxial_strain": {"(0 0 1)": {"HSE06": -47, "DD-r²SCAN": -49, "r²SCAN": -49}}, "meV_per_%_of_strain_under_uniaxial_stress": {"[1 1 0]": {"HSE06": -22, "DD-r²SCAN": -23, "r²SCAN": -23}}}}], "agreement_of_the_methods": "Each of the defect's volumes and slopes has 3 methods. Of the 4 that aren't close to zero, they agree on every sign, and their range is a median 4% of the largest size.", "series_in_HSE06": {"hydrostatic_pressure": {"volume_change_%": [-1.5, 0.0, 1.5], "pressure_GPa": [1.52, 0.0, -1.42], "band_gap_eV": [1.109, 1.136, 1.162], "charge_+1": {"change_in_formation_energy_meV": [58, 0, -56], "the_same_at_the_conduction_band_meV": [31, 0, -30], "mean_distance_from_Li_to_its_4_nearest_Si_Å": [2.426, 2.437, 2.45]}}, "biaxial_strain_on_(0 0 1)": {"strain_%": [-2.0, -1.0, 0.0, 1.0, 2.0], "stress_GPa": [-3.92, -1.9, 0.0, 1.8, 3.49], "volume_change_per_unit_strain": 1.26, "band_gap_eV": [0.89, 1.015, 1.136, 0.965, 0.799], "rise_of_the_valence_top_beyond_its_mean_slope_meV": [97, 46, 0, 86, 169], "what_spin–orbit_coupling_would_add_to_that_rise_meV": [0, 0, 0, -14, -16], "charge_+1": {"change_in_formation_energy_meV": [196, 94, 0, 40, 79], "the_same_at_the_conduction_band_meV": [-50, -27, 0, -132, -258], "mean_distance_from_Li_to_its_4_nearest_Si_Å": [2.419, 2.428, 2.437, 2.447, 2.456]}}, "uniaxial_stress_along_[1 1 0]": {"strain_%": [-1.0, 0.0, 1.0], "stress_GPa": [-1.76, 0.0, 1.7], "volume_change_per_unit_strain": 0.59, "band_gap_eV": [1.027, 1.136, 1.048], "rise_of_the_valence_top_beyond_its_mean_slope_meV": [74, 0, 40], "what_spin–orbit_coupling_would_add_to_that_rise_meV": [-13, 0, -5], "charge_+1": {"change_in_formation_energy_meV": [96, 0, 18], "the_same_at_the_conduction_band_meV": [-13, 0, -70], "mean_distance_from_Li_to_its_4_nearest_Si_Å": [2.433, 2.437, 2.442]}}}, "run_times": ["HSE06 relaxation and search for lower states of the perfect supercell, in the DFT code (256 atoms): 30 s on one H200.", "HSE06 relaxation and search for lower states, in the DFT code (257 atoms): 41 s on one H200.", "HSE06 relaxations and searches for lower states under strain of the perfect supercell, in the DFT code, 2 runs (256 atoms): 59 to 105 s each on one H100.", "HSE06 relaxations and searches for lower states under strain of the perfect supercell, in the DFT code (256 atoms): 61 s on one H200.", "HSE06 relaxations and searches for lower states under strain, in the DFT code (257 atoms): 222 s on one H200.", "DD-r²SCAN relaxation and search for lower states of the perfect supercell, in the DFT code (256 atoms): 47 s on one H200.", "DD-r²SCAN relaxation and search for lower states, in the DFT code (257 atoms): 47 s on one H200.", "r²SCAN relaxation and search for lower states of the perfect supercell, in the DFT code (256 atoms): 158 s on 16 vCPUs (AMD EPYC).", "r²SCAN relaxation and search for lower states, in the DFT code (257 atoms): 101 s on 16 vCPUs (AMD EPYC)."]}